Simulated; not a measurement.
{"material": "amorphous Ge₂₉Si₂₀Se₅₁", "family": "chalcogenide glasses", "design": {"Ge": 29, "As": 0, "Sb": 0, "Si": 20, "Ga": 0, "chalcogens": {"Se": 100}}, "nominal_atomic_percent": {"Ge": 29, "Si": 20, "Se": 51.0}, "method": "One small cell of this glass, which a learned potential quenched from the melt. r²SCAN-D3 in the DFT code relaxed the atoms without spin, in a cell whose volume the potential had set, and HSE06 was run on the result. A gap lies between a cell's highest filled and lowest empty levels at Γ. The gap without tail states leaves about four orbitals per hundred atoms out of each band. The formation energy is from the elements' crystals, with no correction. The quench is many orders of magnitude faster than any real melt's, and the glass has no hydrogen or pores, so a deposited film may be denser or lighter. This composition may crystallise or unmix when it is really melted. In tests r²SCAN-D3 lowered the potential's resting cells by 20 to 75 meV/atom, so the potential's structures are approximate.", "check_against_measurements": "None of these values has been checked against measurements.", "atoms_in_the_cell": {"Ge": 23, "Se": 41, "Si": 16}, "shows_crystalline_order": false, "formation_energy_ev_per_atom": -0.181, "r2scan_gap_ev": 0.627, "r2scan_gap_without_tail_states_ev": 1.59, "hse06_gap_ev": 0.931, "hse06_gap_without_tail_states_ev": 1.989, "relaxation": {"converged": true, "steps": 12, "energy_change_ev": -2.136, "largest_force_left_ev_per_angstrom": 0.047}, "structure_from_the_learned_potential": {"cubic_cell_side_angstrom": 13.158, "positions_angstrom": {"Ge": [[6.242, 3.143, 10.724], [9.033, 11.733, 8.966], [5.232, 6.637, 12.999], [12.512, 8.575, 1.742], [1.383, 9.074, 0.265], [3.028, 5.013, 5.005], [8.729, 5.175, 1.325], [7.751, 6.286, 9.812], [12.698, 6.066, 1.687], [9.921, 10.478, 3.85], [3.336, 8.408, 3.62], [1.558, 7.062, 11.709], [5.362, 6.917, 9.362], [8.957, 10.845, 6.125], [11.471, 10.381, 7.064], [8.589, 11.18, 1.852], [2.546, 1.869, 6.157], [8.454, 0.931, 8.127], [12.549, 5.213, 4.373], [12.784, 8.126, 7.012], [12.865, 4.249, 6.906], [9.414, 4.579, 8.842], [8.78, 7.558, 2.2]], "Se": [[10.499, 1.527, 12.687], [4.464, 6.978, 7.15], [11.026, 7.055, 5.341], [4.3, 12.206, 11.689], [3.882, 5.868, 10.957], [8.173, 11.772, 11.273], [2.135, 4.219, 7.289], [13.053, 3.623, 10.579], [12.432, 1.876, 7.284], [6.355, 10.509, 2.549], [13.04, 11.658, 5.698], [5.727, 10.579, 8.326], [5.628, 9.196, 12.054], [9.309, 3.971, 6.481], [0.068, 2.809, 1.14], [4.793, 3.871, 1.893], [7.922, 12.986, 5.24], [4.886, 2.129, 5.313], [12.204, 7.182, 9.265], [6.602, 1.619, 12.668], [12.454, 12.608, 2.128], [1.446, 6.907, 4.388], [5.164, 1.559, 9.043], [1.763, 2.9, 3.917], [1.764, 0.051, 9.458], [0.748, 11.179, 12.365], [7.374, 8.688, 5.71], [7.476, 5.798, 12.285], [11.422, 11.489, 9.187], [11.169, 9.208, 12.934], [3.221, 9.722, 1.626], [8.748, 2.558, 10.04], [2.558, 9.452, 9.654], [8.824, 8.439, 9.836], [3.728, 10.091, 5.291], [10.926, 5.414, 13.071], [9.924, 2.32, 3.07], [3.03, 2.537, 12.009], [5.224, 6.943, 3.273], [1.673, 5.718, 0.594], [3.921, 0.454, 1.942]], "Si": [[11.853, 4.941, 9.042], [5.241, 9.072, 6.63], [2.352, 11.444, 10.806], [11.864, 3.367, 12.529], [4.618, 2.085, 0.474], [11.494, 12.208, 4.154], [3.904, 2.287, 3.288], [9.981, 0.752, 4.749], [3.607, 0.883, 10.528], [11.46, 1.441, 1.598], [10.227, 1.894, 6.765], [7.91, 9.537, 11.6], [4.845, 9.162, 9.864], [10.722, 8.304, 3.396], [9.023, 9.196, 0.476], [6.911, 8.481, 3.404]]}}, "structure_relaxed_by_dft": {"cubic_cell_side_angstrom": 13.158, "positions_angstrom": {"Ge": [[6.082, 2.986, 10.516], [8.856, 11.243, 8.867], [4.927, 6.672, 13.033], [12.309, 8.611, 1.364], [1.32, 9.185, 0.324], [3.248, 4.942, 5.182], [8.787, 5.16, 1.247], [7.646, 6.142, 10.075], [12.667, 6.19, 1.458], [9.865, 10.69, 3.544], [3.334, 8.438, 3.63], [1.303, 7.138, 11.829], [5.27, 6.864, 9.464], [9.131, 10.688, 5.86], [11.457, 10.203, 7.033], [8.507, 11.553, 1.612], [2.869, 1.934, 6.445], [9.131, 0.555, 8.163], [12.828, 5.431, 4.024], [12.685, 7.925, 7.037], [12.966, 4.43, 6.897], [9.443, 4.394, 9.024], [8.813, 7.588, 2.049]], "Se": [[10.499, 1.543, 12.676], [4.962, 6.792, 7.083], [11.106, 7.106, 4.999], [4.296, 12.139, 11.666], [3.684, 5.89, 10.968], [8.095, 11.719, 11.165], [2.309, 4.312, 7.45], [13.065, 3.754, 10.697], [12.734, 1.996, 7.165], [6.352, 10.618, 2.517], [13.056, 11.435, 5.653], [5.617, 10.514, 8.369], [5.456, 9.177, 12.134], [9.391, 3.988, 6.612], [13.132, 2.947, 1.244], [4.831, 3.88, 1.811], [8.126, 12.997, 5.71], [5.142, 2.34, 5.329], [11.687, 7.215, 9.203], [6.572, 1.578, 12.541], [12.701, 12.828, 2.314], [1.638, 6.993, 4.65], [5.031, 1.359, 8.886], [1.944, 2.881, 4.125], [1.647, 13.125, 9.542], [0.66, 11.296, 12.492], [7.527, 8.746, 5.683], [7.178, 5.574, 12.418], [11.323, 11.465, 9.037], [10.977, 9.175, 12.619], [2.862, 10.03, 1.98], [8.546, 2.299, 9.868], [2.422, 9.368, 9.861], [8.567, 8.382, 9.859], [3.803, 10.016, 5.398], [10.843, 5.506, 12.861], [9.736, 2.091, 2.991], [3.038, 2.461, 11.987], [5.291, 7.068, 3.354], [1.697, 5.686, 0.639], [4.076, 0.503, 2.018]], "Si": [[11.843, 4.947, 9.103], [5.377, 9.005, 6.647], [2.256, 11.424, 10.94], [11.827, 3.409, 12.584], [4.656, 2.051, 0.418], [11.534, 12.202, 4.168], [4.047, 2.354, 3.349], [10.115, 0.805, 4.835], [3.563, 0.789, 10.479], [11.464, 1.438, 1.606], [10.53, 2.004, 6.768], [7.761, 9.536, 11.674], [4.695, 9.112, 9.926], [10.742, 8.532, 3.188], [8.946, 9.401, 0.51], [6.996, 8.619, 3.276]]}}, "run_times": ["a learned potential's quench at 0.5 K/ps in LAMMPS, 4 melts to a run, 4 runs (400 atoms): 6,989 to 7,044 s each on 4 vCPUs (AMD EPYC).", "a learned potential's quench of 6 small cells in LAMMPS (80 atoms): 235 s on 4 vCPUs (AMD EPYC).", "r²SCAN-D3 relaxation, 6 runs (79 to 81 atoms): 69 to 593 s each on 16 vCPUs (AMD EPYC, Intel Xeon).", "r²SCAN-D3 single point, 6 runs (79 to 81 atoms): 9 to 17 s each on 16 vCPUs (AMD EPYC).", "HSE06 single point, 6 runs (79 to 81 atoms): 34 to 43 s each on 16 vCPUs (AMD EPYC)."]}